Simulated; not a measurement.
{"formula": "Nb3Cl8", "space_group": "R-3m", "property": "effective masses", "method": {"name": "r²SCAN+rVV10 without spin–orbit coupling or phonons, as the bare bands' conductivity masses, averaged over each edge's carriers at 300 K", "program": "The DFT code and BoltzTraP2 26.3.1"}, "notes": ["A carrier's mass is the harmonic mean over directions.", "The distance to the next band is the least at one k-point, among the states within 0.1 eV of the edge.", "The moments are held in their order, which a real crystal may have lost at 300 K. Another order, even of nearly the same energy, can halve or double a heavy mass.", "Values are capped at 50 mₑ. A heavier mass is only rough, and the interpolation's noise can make it far too light.", "Coordinates of k are in the reciprocal axes of the conventional cell.", "The remaining notes are on the crystal's structure and ground state.", "r²SCAN+rVV10 can choose the wrong magnetic order, or give one to a crystal that really has none."], "caution": "Some of these results are doubtful; see the notes after them.", "structure": {"cell": {"a": 6.737, "c": 36.866}, "sites": [["Nb", "18h", 0.138, 0.862, 0.4154], ["Cl", "6c", 0, 0, 0.2145], ["Cl", "6c", 0, 0, 0.3657], ["Cl", "18h", 0.1658, 0.8342, 0.5402], ["Cl", "18h", 0.1645, 0.8355, 0.9546]], "relaxed_in": "r²SCAN+rVV10", "starting_structure": "a guess, made by putting other elements into another crystal's structure, and relaxing or resizing it with learned potentials"}, "values": {"electron_mass_mₑ": 7.3, "electron_masses_by_direction_mₑ": {"in the ab plane": 5.0, "along c": "over 50"}, "electron_density_of_states_mass_mₑ": 10, "effective_density_of_conduction_states_at_300_K_per_cm3": 7.9e+20, "conduction_bottom_at": "zone-boundary point k = (0.5, 0, 0.5)", "distance_to_the_next_conduction_band_of_its_spin_eV": 0.27, "hole_mass_mₑ": 4.0, "hole_masses_by_direction_mₑ": {"in the ab plane": 3.5, "along c": 5.3}, "hole_density_of_states_mass_mₑ": 3.2, "effective_density_of_valence_states_at_300_K_per_cm3": 1.4e+20, "valence_top_at": "zone-boundary point k = (0, 0, 1.5)", "distance_to_the_next_valence_band_of_its_spin_eV": 0.92}, "ground_state": {"method": "r²SCAN+rVV10", "program": "dft", "energy_above_hull_meV_per_atom": 0, "magnetic_order": "antiferromagnetic"}, "notes_on_the_results": {"notes": ["Electrons, whose edge lies at the zone-boundary point k = (0.5, 0, 0.5): 4.95 mₑ in the ab plane and 240 along c, with a harmonic mean of 7.34. Their density-of-states mass, with all bands and valleys, is 10.0 mₑ. At the edge's own wavevector, the next band of its spin lies 0.46 eV higher. Among the states within 0.1 eV of the edge, that vertical distance falls to about 0.27 eV.", "The gap of these bands, 0.50 eV, is well under HSE06's, 1.12, so their edges may be other states than the real ones, or have other shapes.", "The remaining notes are on the crystal's structure and ground state.", "In r²SCAN+rVV10, a gap as narrow as this crystal's is often half the real one, or less."], "on_the_method": {"known_error": "We have no test on magnets or on bands as narrow as its electrons' and holes', whose masses depend strongly on the functional, and whose real carriers often hop as small polarons."}}, "run_times": {"this_property": ["r²SCAN+rVV10 single point with band energies, 4 runs (22 atoms, 100 k-points, spin-polarised): from 30 s (bands at 16 k-points) to 4.1 min (bands at 320 k-points) on 16 vCPUs (Intel Xeon), summing to 9.8 min.", "BoltzTraP2, band interpolation and Boltzmann transport (22 atoms, 8 bands, 94 irreducible k-points): 3 s on 4 vCPUs (AMD EPYC).", "Together these used 2.6 vCPU-hours."]}}